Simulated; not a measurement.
{"formula": "Fr2NbIBr5", "space_group": "I4mm", "property": "orbital make-up of the electronic states", "method": {"name": "r²SCAN+rVV10, with Löwdin's projections of the states", "program": "our DFT code", "known_error": "In our tests on 61 crystals, our DFT code and VASP agreed within 0.05 eV on a centre and 1 point on a share nine times in ten, but another choice of orbitals often changes a share by 10 to 60% of itself, and typically moves a centre by 0.1 eV, or by 0.3 for an early metal's d and 0.7 for a metal's p."}, "notes": ["Our DFT code projects the states on free atoms' orbitals, made orthogonal by Löwdin's method, and our own script averages over energy, so counts and shares are approximate.", "A shell's centre is the mean energy of the middle 80% of its filled states, over all its element's atoms, and its marks are the means around their 10% and 90% points. Its count includes its share of the bonds, so a formally empty shell has one too.", "Energies are from the valence-band top, and states are counted down to −17 eV. A shell may have gaps between its marks, so its centre is a mean and needn't be a level. Weight in a distant band can pull a mark far out, and the centre too.", "The shares of the highest filled and the lowest empty state are means over any states that are degenerate with them. Those within 0.3 eV can differ, since a flatter band nearby can outweigh that state.", "The rest of the states lies in shells that aren't named, such as most elements' outer s, or in no orbital, as between the atoms. Most metals' empty p shells aren't projected on, so their neighbours' counts and shares take in part of that weight.", "These states are calculated without spin–orbit coupling, which would split Br 4p and I 5p.", "The remaining notes are on the crystal's structure and ground state.", "Nearly all the compounds of Fr from which the hull is built are copies of like elements' compounds, so a missing competing phase is likelier than usual.", "Without a U, the gap in r²SCAN+rVV10 of a compound with moments on an open d shell can be several times too narrow.", "r²SCAN+rVV10 can choose the wrong magnetic order, or give one to a crystal that really has none."], "caution": "The crystal's structure or ground state is in some doubt; see the notes after the results.", "structure": {"cell": {"a": 7.767, "c": 10.962}, "sites": [["Fr", "4b", 0, 0.5, 0], ["Nb", "2a", 0, 0, 0.249], ["I", "2a", 0, 0, 0.5064], ["Br", "2a", 0, 0, 0.0114], ["Br", "8c", 0.2348, 0.2348, 0.2507]], "relaxed_in": "r²SCAN+rVV10", "starting_structure": "a guess, made by putting other elements into another crystal's structure, with its cell estimated from like compounds, by learned potentials and a fit to DFT's volumes"}, "values": {"filled_shells": {"Nb 4d": {"electrons_per_atom": 3.7, "centre_eV": null, "lower_mark_eV": null, "upper_mark_eV": -0.3}, "I 5p": {"electrons_per_atom": 5.4, "centre_eV": -2.38, "lower_mark_eV": -4.1, "upper_mark_eV": -1.6}, "Br 4p": {"electrons_per_atom": 5.4, "centre_eV": -3.24, "lower_mark_eV": -4.6, "upper_mark_eV": -2.1}}, "shares_within_0.3_eV_of_the_valence_band_top_percent": {"Nb 4d": 65, "Br 4p": 23, "I 5p": 9, "the rest": 4}, "shares_within_0.3_eV_of_the_conduction_band_bottom_percent": {"Nb 4d": 72, "Br 4p": 20, "I 5p": 3, "the rest": 4}, "shares_of_the_highest_filled_state_percent": {"Nb 4d": 62, "Br 4p": 25, "I 5p": 12, "the rest": 2}, "shares_of_the_lowest_empty_state_percent": {"Nb 4d": 76, "Br 4p": 15, "the rest": 8}, "other_spins_edge_below_the_valence_band_top_eV": 1.34, "other_spins_edge_above_the_conduction_band_bottom_eV": 0.45, "top_and_bottom_have_opposite_spins": false}, "ground_state": {"method": "r²SCAN+rVV10", "program": "our DFT code", "energy_above_hull_meV_per_atom": 5, "magnetic_order": "ferromagnetic", "kind_of_order_is_decided_in_this_method": false}, "notes_on_the_results": {"notes": ["Part of Nb 4d lies far down, among the s bands, which pull its lower mark down to −8.9 eV, and can pull its centre too, which comes out at −3.68 eV, so neither is given as a value.", "The remaining notes are on the crystal's structure and ground state.", "The magnetic order is undecided, since the lowest states are too close to rank with confidence.", "A distortion to a lower symmetry shifts atoms by up to 0.01 Å, which is averaged out in the structure that is given."]}, "run_times": {"this_property": ["Our DFT code, r²SCAN+rVV10 single point with density of states (9 atoms, 6×6×6 k-mesh, 10×10×10 k-mesh for the density of states, spin-polarised): 3.1 min on 16 vCPUs (Intel Xeon)."]}}